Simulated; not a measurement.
{"formula": "FrPtTl", "space_group": "C2/m", "property": "electric field gradients and quadrupole couplings", "method": {"name": "r²SCAN", "program": "dft", "known_error": "These runs use's own PAW data, which differ from the ground state's."}, "notes": ["The gradients are for atoms at rest. Vzz is the tensor's principal value of largest size.", "Spin–orbit coupling is left out, which can move the gradients at and beside Pt and Tl. In our tests it moved some heavy elements' by next to nothing, and Bi's in Bi₂Se₃ by over half.", "The remaining notes are on the crystal's structure and ground state.", "Nearly all the compounds of Fr from which the hull is built are copies of like elements' compounds, so a missing competing phase is likelier than usual."], "caution": "Some of these results are doubtful; see the notes after them.", "structure": {"cell": {"a": 12.913, "b": 4.511, "c": 8.835, "beta": 126.27}, "sites": [["Fr", "4i", 0.0755, 0, 0.3428], ["Pt", "4i", 0.3846, 0, 0.958], ["Tl", "4i", 0.2756, 0, 0.1625]], "relaxed_in": "r²SCAN", "starting_structure": "a guess, made by putting other elements into another crystal's structure, with its cell estimated from like compounds, by learned potentials and a fit to DFT's volumes"}, "values": {"sites": {"Fr": {"Vzz_1e21_V_per_m2": -12.0, "asymmetry": 0.34}, "Pt": {"Vzz_1e21_V_per_m2": -10.2, "asymmetry": 0.2, "Vzz_axis": "towards a neighbouring Pt"}, "Tl": {"Vzz_1e21_V_per_m2": 16.4, "asymmetry": 0.47}}}, "ground_state": {"method": "r²SCAN", "program": "dft", "energy_above_hull_meV_per_atom": 30, "magnetic_order": "none"}, "notes_on_the_results": {"notes": ["By Löwdin's projections in the DFT code, Pt's d orbitals hold 9.25 electrons, and dxy + dx²−y² − (dxz + dyz)/2 − dz² is +0.14, with z along the axis of Vzz. These counts move charge from anions to cations, so they compare only between sites with like neighbours, and to about 0.03 electron. A positive imbalance makes Vzz more positive, but uneven p orbitals, which aren't counted, often outweigh it.", "The gradient at Pt is what is left of large parts that cancel.", "At Fr and Tl, a coarser mesh of k-points may change the gradient by up to a quarter, or by 0.04 × 10²¹ V/m² where it is small.", "We haven't compared a gradient at Fr, Pt and Tl with measurement, so the known error doesn't cover it."]}, "run_times": {"this_property": ["r²SCAN single point with electric field gradients (6 atoms, 2,160 k-points): 58 s on 16 vCPUs (Intel Xeon).", "r²SCAN single point with electric field gradients on a coarser k-mesh as a check (6 atoms, 960 k-points): 73 s on 4 vCPUs (Intel Xeon).", "r²SCAN single point (6 atoms, 450 k-points): 71 s on 4 vCPUs (Intel Xeon).", "Together these used 25 vCPU-minutes."]}}